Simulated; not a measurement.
{"material": "Pnma PdSi(111) on Fm-3m ZrO₂(111)", "family": "metals on semiconductors and insulators", "design": {"substrate": "ZrO2 Fm-3m", "film": "PdSi", "fit": 1}, "method": "One abrupt interface between two stoichiometric slabs in vacuum, at 0 K, with the film strained to the substrate. Indices are on the axes of each space group's standard setting. Each crystal was relaxed beforehand in r²SCAN+rVV10 in VASP. The learned potential PET-MAD ranked its faces and endings, and with D3 chose the arrangement, and but for magnetic metals and some other magnets set the film's thinning and inner displacements and each slab's far face, which DFT holds as they are. r²SCAN+rVV10 in our DFT code (PAW, 480 eV, dipole correction) relaxed up to 6 Å on each side of the interface, and the same atoms of each slab alone, for up to three pairs of endings. The values are those of the pair with the highest work of separation less the cost of its two cuts, which is the potential's less what the bare slabs gain in DFT. Band edges are those of the unstrained bulk crystals in HSE06, plus any spin–orbit shift from r²SCAN in VASP, lined up by the atoms' potentials in each slab's middle, and followed to the interface along any field there.", "check_against_measurements": {"summary": "The barriers were compared with published measurements on 249 pairs, whatever face was measured and with a pair's two barriers related by its measured gap, and were 0.45 eV off for electrons and 0.53 for holes (root mean square), with the largest misses on wide gaps. Their differences between two substrates under one metal beat predicting none, though for electrons only narrowly without the gaps of over 5 eV, but those between two metals on one substrate didn't: they were 0.44 eV off against 0.38, though 70% of those measured at 0.2 eV or more had the right sign. The works were compared with those of 62 pairs, mostly from liquid drops on ceramics or glass and then raised by 28% (the median by which the solid metals' calculated surface energies exceed their liquids' measured surface tensions), and were 0.76 J/m² too high on average, most of all on nitrides, SiC and diamond, and their differences were worse than predicting none (1.04 against 0.54 J/m²). The dipole is unchecked. Where two metals' barriers were calculated to differ by 0.65 eV or more, the measured difference was typically a third of that, so a ranking of metals is the calculation's, and may not hold in real contacts. The 25 electron barriers that were calculated at 0.6 eV or less, with 1.5 eV or more for holes, were 0.5 eV too low on average. About a fifth of the library was added after this comparison: most of its magnets, ordered alloys and semimetals, every crystal of over 24 atoms, and those with Pr, Nd or a noble gas. Eleven electron barriers with those metals, seven of them Cr's, were then 0.77 eV off, or 0.43 without Cr on BN, which was 2.2 eV too low. Three more were stopped unfinished.", "properties": {"electron barrier": {"bar": "missed, with an error in a change of substrate of 0.63 eV, against a bar of 0.40 and 1.31 for predicting no change", "least_change_taken_as_resolved": "0.65 eV"}, "hole barrier": {"bar": "missed, with an error in a change of substrate of 0.80 eV, against a bar of 0.40 and 1.71 for predicting no change", "least_change_taken_as_resolved": "0.8 eV"}}, "failed": {"a barrier's change between two metals on one substrate": "an error of 0.44 eV, against a bar of 0.40 and 0.38 for predicting no change", "work of separation": "an error in a change of 1.04 J/m², against a bar of 0.45 and 0.54 for predicting no change"}}, "known_limit": "Against measurements of liquid metals on crystals with a gap, this method's works of separation did worse than predicting no change. They are those of ideal, clean faces, and can be many times the measured ones, above all on diamond, SiC and nitrides. Our DFT code often warns that a k-mesh, which is shifted off Γ, lacks the crystal's symmetry. For 107 bulk crystals with that warning, the HSE06 gaps were within 0.1 eV of VASP's. Its effect on the slabs is untested.", "warnings": ["Nothing tests how far the two crystals would react in time, or whether this interface could be grown. Other faces, endings or oxygen contents can give very different values."], "substrate": {"formula": "ZrO2", "space_group": "Fm-3m", "lattice_lengths_A": [5.081, 5.081, 5.081], "face": "(111)", "cells_in_the_ending": 1, "outer_planes_before_relaxing": "O, Zr at 0.7 Å, O at 1.5 Å, O at 2.9 Å", "on_the_relaxed_bare_face": "each element's outermost atom lies at a depth of 0.0 Å for O and 0.8 Å for Zr", "hse06_gap_eV": 5.0, "r2scan_rvv10_gap_without_spin_orbit_coupling_eV": 3.89, "spin_orbit_coupling_included": true, "bare_ionisation_energy_eV": 7.88, "bare_electron_affinity_eV": 2.88}, "film": {"formula": "PdSi", "space_group": "Pnma", "lattice_lengths_A": [5.599, 3.411, 6.148], "face": "(111)", "cells_in_the_ending": 1, "outer_planes_before_relaxing": "PdSi, PdSi₂ at 0.4 Å, Si at 0.8 Å, Pd₂ at 1.7 Å", "on_the_relaxed_bare_face": "each element's outermost atom lies at a depth of 0.0 Å for Si and 0.3 Å for Pd", "note": "The lattice lengths are the unstrained crystal's, and the bare levels the strained film's.", "bare_work_function_eV": 4.86}, "fit": "2 cells of PdSi(111) on 8 of ZrO₂(111), with [01-1] along [10-1], in 89.4 Å² and 248 atoms; the film is strained by +2.4% and −2.1% in the plane and −0.1% along its normal", "values": {"electron_barrier_eV": 1.26, "hole_barrier_eV": 3.74, "work_of_separation_J_per_m2": 1.27, "shortest_distance_across_A": 1.67, "interface_dipole_eV": 0.72}, "standard_errors": {}, "definitions": {"electron_barrier_eV": "The substrate's conduction edge less the Fermi level.", "hole_barrier_eV": "The Fermi level less the substrate's valence edge.", "work_of_separation_J_per_m2": "The energy to part the interface into two relaxed slabs, with the film still strained.", "shortest_distance_across_A": "The shortest distance between an atom of the substrate and one of the film.", "interface_dipole_eV": "How far joining raises the film's levels against the substrate's, from where a common vacuum level puts them."}, "search": ["the learned potential PET-MAD, with D3's dispersion, relaxed 48 placings of 3 pairs of endings, and has a work of separation of 1.49 J/m² for this one", "ZrO₂ ends, before relaxing and in one cell of its face, in O, Zr at 0.7 Å, O at 1.5 Å, O at 2.9 Å", "PdSi ends, before relaxing and in one cell of its face, in PdSi, PdSi₂ at 0.4 Å, Si at 0.8 Å, Pd₂ at 1.7 Å"], "other_endings": ["in the same DFT with PdSi ending in Pd, PdSi at 0.9 Å, PdSi₂ at 1.2 Å, Si at 1.6 Å (the cut goes through a plane of Pd₂, and leaves it partly filled, with Pd), which ranks 0.13 J/m² behind: electron barrier 1.04 eV, hole barrier 3.95 eV, dipole +0.97 eV and work of separation 1.07 J/m², with a bare work function of 4.90 eV for PdSi and Si–O nearest across (its joined cell's furthest atom, of Si, moved 1.08 Å; less sure, for the start of a reaction or of mixing)", "in the same DFT with PdSi ending in Pd₂, PdSi at 1.2 Å, PdSi₂ at 1.5 Å, Si at 1.8 Å, which ranks 0.30 J/m² behind: electron barrier 1.44 eV, hole barrier 3.55 eV, dipole +0.27 eV and work of separation 0.96 J/m², with a bare work function of 4.59 eV for PdSi and Si–O nearest across (its joined cell's furthest atom, of O, moved 0.92 Å)"], "bonding": "shortest distance across 1.67 Å (Si–O, the film's atom first); contacts within 1.17 times their covalent radii and 0.7 Å of both atoms' shortest: Si–O 4.5 per nm² at 1.67–1.72 Å, Pd–Zr 5.6 per nm² at 2.94–3.63 Å, Si–Zr 2.2 per nm² at 2.99–3.11 Å", "structure": {"cell_A": [[-7.185, 0.0, 0.0], [3.593, -12.445, 0.0], [0.0, 0.0, 46.08]], "symbols": "O Zr O O Zr O O Zr O O Zr O O Zr O O Zr O O Zr O O Zr O O Zr O O Zr O O Zr O O Zr O O Zr O O Zr O O Zr O O Zr O O Zr O O Zr O O Zr O O Zr O O Zr O O Zr O O Zr O O Zr O O Zr O O Zr O O Zr O O Zr O O Zr O O Zr O O Zr O O Zr O O Zr O O Zr O O Zr O O Zr O O Zr O O Zr O O Zr O O Zr O O Zr O O Zr O O Zr O O Zr O O Zr O O Zr O O Zr O O Zr O O Zr O O Zr O O Zr O O Zr O O Zr O O Zr O O Zr O O Zr O Pd Pd Si Pd Si Si Pd Si Pd Pd Si Pd Si Si Pd Si Pd Pd Si Pd Si Si Pd Si Pd Pd Si Pd Si Si Pd Si Pd Pd Si Pd Si Si Pd Si Pd Pd Si Pd Si Si Pd Si Pd Pd Si Pd Si Si Pd Si Pd Pd Si Pd Si Si Pd Si Pd Pd Si Pd Si Si Pd Si Pd Pd Si Pd Si Si Pd Si", "substrate_atoms": 168, "positions_from_the_learned_potential_A": [[-1.79, -7.26, 6.56], [-1.8, -9.34, 7.35], [0.0, -8.3, 8.09], [-1.8, -9.34, 9.5], [-0.0, -8.3, 10.25], [-1.8, -7.26, 10.98], [-0.0, -8.3, 12.45], [-1.8, -7.26, 13.18], [-1.8, -9.33, 13.91], [-1.8, -7.26, 15.38], [-1.8, -9.33, 16.11], [-0.0, -8.3, 16.85], [-1.8, -9.33, 18.31], [0.0, -8.3, 19.05], [-1.8, -7.26, 19.78], [0.1, -8.22, 21.36], [-1.73, -7.27, 22.01], [-1.81, -9.35, 22.45], [-1.37, -7.6, 24.32], [-1.86, -9.29, 25.27], [0.81, -8.03, 26.18], [-3.59, -4.15, 6.56], [-3.59, -6.23, 7.35], [-1.79, -5.19, 8.09], [-3.59, -6.22, 9.5], [-1.8, -5.19, 10.25], [-3.59, -4.15, 10.98], [-1.8, -5.19, 12.45], [-3.59, -4.15, 13.18], [-3.59, -6.22, 13.91], [-3.59, -4.15, 15.38], [-3.59, -6.22, 16.11], [-1.8, -5.19, 16.85], [-3.59, -6.22, 18.31], [-1.8, -5.19, 19.05], [-3.59, -4.15, 19.78], [-1.85, -5.21, 21.19], [-3.52, -4.13, 21.95], [-3.44, -6.17, 22.89], [-3.56, -3.76, 24.16], [-3.59, -6.24, 24.91], [-1.86, -5.25, 25.27], [-5.39, -1.04, 6.56], [-5.39, -3.12, 7.35], [-3.59, -2.08, 8.09], [-5.39, -3.11, 9.5], [-3.6, -2.08, 10.25], [-5.39, -1.04, 10.98], [-3.59, -2.07, 12.45], [-5.39, -1.04, 13.18], [-5.39, -3.11, 13.91], [-5.39, -1.04, 15.38], [-5.39, -3.11, 16.11], [-3.59, -2.07, 16.85], [-5.39, -3.11, 18.31], [-3.59, -2.07, 19.05], [-5.39, -1.04, 19.78], [-3.6, -2.03, 21.35], [-5.42, -1.06, 21.94], [-5.46, -3.19, 22.69], [-5.46, -1.09, 24.14], [-5.31, -3.08, 24.83], [-3.77, -1.85, 25.99], [1.8, -7.26, 6.56], [1.79, -9.34, 7.35], [-3.59, -8.3, 8.09], [1.8, -9.34, 9.5], [-3.6, -8.3, 10.25], [1.8, -7.26, 10.98], [-3.59, -8.3, 12.45], [1.8, -7.26, 13.18], [1.8, -9.33, 13.91], [1.8, -7.26, 15.38], [1.8, -9.33, 16.11], [-3.59, -8.3, 16.85], [1.8, -9.33, 18.31], [-3.59, -8.3, 19.05], [1.8, -7.26, 19.78], [-3.67, -8.23, 21.32], [1.83, -7.19, 21.94], [1.82, -9.61, 22.81], [1.62, -7.37, 23.98], [1.9, -9.34, 24.84], [-3.66, -8.16, 25.5], [0.0, -4.15, 6.56], [-0.0, -6.23, 7.35], [-5.39, -5.19, 8.09], [0.0, -6.22, 9.5], [-5.39, -5.19, 10.25], [0.0, -4.15, 10.98], [-5.39, -5.19, 12.45], [0.0, -4.15, 13.18], [-0.0, -6.22, 13.91], [0.0, -4.15, 15.38], [-0.0, -6.22, 16.11], [-5.39, -5.19, 16.85], [-0.0, -6.22, 18.31], [-5.39, -5.19, 19.05], [0.0, -4.15, 19.78], [-5.32, -5.24, 21.28], [-0.02, -4.13, 21.9], [-0.13, -5.97, 22.83], [0.04, -3.87, 24.51], [0.09, -6.14, 24.97], [-5.24, -5.23, 25.42], [-1.79, -1.04, 6.56], [-1.8, -3.12, 7.35], [0.0, -2.08, 8.09], [-1.8, -3.11, 9.5], [-0.0, -2.08, 10.25], [-1.8, -1.04, 10.98], [-0.0, -2.07, 12.45], [-1.8, -1.04, 13.18], [-1.8, -3.11, 13.91], [-1.8, -1.04, 15.38], [-1.8, -3.11, 16.11], [-0.0, -2.07, 16.85], [-1.8, -3.11, 18.31], [0.0, -2.07, 19.05], [-1.8, -1.04, 19.78], [-0.0, -1.99, 21.26], [-1.81, -1.0, 21.93], [-1.7, -3.19, 22.7], [-1.9, -1.16, 24.18], [-1.78, -3.13, 25.0], [-0.27, -1.57, 26.11], [0.0, -10.37, 6.56], [-3.59, -0.01, 7.35], [1.8, -11.41, 8.09], [-3.59, -0.0, 9.5], [1.79, -11.41, 10.25], [0.0, -10.37, 10.98], [1.8, -11.41, 12.45], [0.0, -10.37, 13.18], [-0.0, -12.45, 13.91], [0.0, -10.37, 15.38], [0.0, -12.45, 16.11], [1.8, -11.41, 16.85], [0.0, -12.45, 18.31], [1.8, -11.41, 19.05], [0.0, -10.37, 19.78], [1.77, -11.46, 21.19], [-0.04, -10.34, 21.94], [0.01, -12.32, 22.83], [-0.21, -10.24, 24.43], [-0.0, -12.35, 24.86], [1.75, -11.42, 25.47], [-3.59, -10.37, 6.56], [-0.0, -0.01, 7.35], [-1.79, -11.41, 8.09], [-7.18, -0.0, 9.5], [-1.8, -11.41, 10.25], [-3.59, -10.37, 10.98], [-1.8, -11.41, 12.45], [-3.59, -10.37, 13.18], [-3.59, -12.45, 13.91], [-3.59, -10.37, 15.38], [-3.59, -12.45, 16.11], [-1.8, -11.41, 16.85], [-3.59, -12.45, 18.31], [-1.8, -11.41, 19.05], [-3.59, -10.37, 19.78], [-1.8, -11.5, 21.26], [-3.56, -10.35, 21.91], [3.51, -12.38, 22.76], [-3.38, -10.35, 24.32], [3.48, -12.39, 24.81], [-1.88, -11.8, 25.99], [-4.85, -6.49, 39.52], [-1.82, -6.22, 39.21], [-1.71, -3.91, 38.72], [-1.27, -8.91, 38.37], [0.27, -6.93, 38.47], [-5.29, -4.62, 38.24], [1.63, -8.89, 38.07], [-3.4, -7.65, 38.06], [-3.17, -5.17, 37.03], [-0.28, -5.0, 36.9], [-1.87, -8.81, 36.08], [0.31, -7.57, 35.89], [-5.34, -5.52, 35.79], [1.72, -9.51, 35.67], [-3.93, -7.48, 35.59], [-1.74, -6.27, 35.36], [-1.53, -3.83, 34.56], [-5.79, -3.62, 34.3], [-0.18, -7.42, 33.49], [-5.17, -6.2, 33.28], [-3.65, -4.13, 33.16], [-3.76, -8.16, 33.09], [-2.25, -6.08, 32.97], [-0.05, -4.87, 32.76], [-1.62, -8.66, 31.96], [1.3, -8.47, 31.75], [1.55, -6.01, 30.89], [-3.45, -4.78, 30.68], [-3.78, -8.98, 30.53], [-2.14, -6.77, 30.45], [-0.53, -4.69, 30.37], [-5.54, -3.49, 30.21], [0.03, -7.3, 29.51], [-4.24, -7.08, 29.03], [-4.02, -4.79, 28.22], [-1.92, -3.5, 28.2], [-2.06, -7.46, 27.95], [-0.63, -5.49, 27.82], [-0.93, -9.57, 28.05], [1.27, -8.38, 27.75], [-3.05, -0.26, 39.52], [3.57, -12.44, 39.21], [-3.5, -10.13, 38.72], [0.52, -2.69, 38.37], [-5.12, -0.71, 38.47], [0.1, -10.85, 38.24], [-3.76, -2.67, 38.07], [-1.6, -1.42, 38.06], [2.22, -11.39, 37.03], [-2.07, -11.23, 36.9], [-0.07, -2.59, 36.08], [-5.08, -1.35, 35.89], [0.05, -11.74, 35.79], [-3.67, -3.28, 35.67], [-2.13, -1.25, 35.59], [-7.13, -0.04, 35.36], [-3.32, -10.06, 34.56], [-0.41, -9.85, 34.3], [-5.57, -1.2, 33.49], [0.22, -12.43, 33.28], [1.74, -10.35, 33.16], [-1.97, -1.94, 33.09], [3.14, -12.31, 32.97], [-1.85, -11.09, 32.76], [0.18, -2.44, 31.97], [-4.11, -2.21, 31.68], [-0.29, -12.3, 30.81], [1.92, -11.06, 30.7], [-1.93, -2.69, 30.58], [-0.28, -0.56, 30.44], [-2.37, -10.94, 30.4], [-0.15, -9.78, 30.28], [-5.4, -1.01, 29.09], [-2.38, -0.82, 28.98], [1.21, -10.93, 28.26], [-3.83, -9.75, 28.12], [-0.34, -1.62, 27.8], [-2.22, -11.51, 27.65], [1.02, -3.62, 27.96], [-3.92, -2.25, 27.64]], "relaxed_positions_A": [[-1.79, -7.26, 6.56], [-1.8, -9.34, 7.35], [0.0, -8.3, 8.09], [-1.8, -9.34, 9.5], [-0.0, -8.3, 10.25], [-1.8, -7.26, 10.98], [0.0, -8.3, 12.45], [-1.8, -7.26, 13.18], [-1.8, -9.33, 13.91], [-1.8, -7.26, 15.38], [-1.8, -9.33, 16.11], [0.0, -8.3, 16.85], [-1.8, -9.33, 18.31], [0.0, -8.3, 19.05], [-1.8, -7.26, 19.78], [0.1, -8.19, 21.35], [-1.73, -7.25, 22.07], [-1.82, -9.36, 22.38], [-1.48, -7.57, 24.27], [-1.9, -9.28, 25.32], [0.81, -8.05, 26.19], [-3.59, -4.15, 6.56], [-3.59, -6.23, 7.35], [-1.79, -5.19, 8.09], [-3.59, -6.22, 9.5], [-1.8, -5.19, 10.25], [-3.59, -4.15, 10.98], [-1.8, -5.19, 12.45], [-3.59, -4.15, 13.18], [-3.59, -6.22, 13.91], [-3.59, -4.15, 15.38], [-3.59, -6.22, 16.11], [-1.8, -5.19, 16.85], [-3.59, -6.22, 18.31], [-1.8, -5.19, 19.05], [-3.59, -4.15, 19.78], [-1.84, -5.29, 21.19], [-3.51, -4.12, 21.99], [-3.49, -6.15, 22.96], [-3.42, -3.72, 24.24], [-3.4, -6.14, 25.02], [-1.65, -5.17, 25.25], [-5.39, -1.04, 6.56], [-5.39, -3.12, 7.35], [-3.59, -2.08, 8.09], [-5.39, -3.11, 9.5], [-3.6, -2.08, 10.25], [-5.39, -1.04, 10.98], [-3.59, -2.07, 12.45], [-5.39, -1.04, 13.18], [-5.39, -3.11, 13.91], [-5.39, -1.04, 15.38], [-5.39, -3.11, 16.11], [-3.59, -2.07, 16.85], [-5.39, -3.11, 18.31], [-3.59, -2.07, 19.05], [-5.39, -1.04, 19.78], [-3.65, -1.98, 21.29], [-5.4, -1.05, 21.97], [-5.35, -3.24, 22.68], [-5.44, -1.08, 24.14], [-5.26, -3.11, 24.86], [-3.76, -1.82, 26.03], [1.8, -7.26, 6.56], [1.79, -9.34, 7.35], [-3.59, -8.3, 8.09], [1.8, -9.34, 9.5], [-3.6, -8.3, 10.25], [1.8, -7.26, 10.98], [-3.59, -8.3, 12.45], [1.8, -7.26, 13.18], [1.8, -9.33, 13.91], [1.8, -7.26, 15.38], [1.8, -9.33, 16.11], [-3.59, -8.3, 16.85], [1.8, -9.33, 18.31], [-3.59, -8.3, 19.05], [1.8, -7.26, 19.78], [-3.68, -8.2, 21.33], [1.83, -7.15, 21.96], [1.83, -9.7, 22.8], [1.42, -7.55, 23.9], [1.9, -9.35, 24.84], [-3.71, -8.12, 25.39], [0.0, -4.15, 6.56], [-0.0, -6.23, 7.35], [-5.39, -5.19, 8.09], [0.0, -6.22, 9.5], [-5.39, -5.19, 10.25], [0.0, -4.15, 10.98], [-5.39, -5.19, 12.45], [0.0, -4.15, 13.18], [0.0, -6.22, 13.91], [0.0, -4.15, 15.38], [0.0, -6.22, 16.11], [-5.39, -5.19, 16.85], [0.0, -6.22, 18.31], [-5.39, -5.19, 19.05], [0.0, -4.15, 19.78], [-5.34, -5.25, 21.23], [-0.02, -4.09, 21.98], [-0.11, -5.91, 22.9], [-0.01, -3.42, 24.34], [0.13, -6.31, 25.03], [-5.27, -5.25, 25.15], [-1.79, -1.04, 6.56], [-1.8, -3.12, 7.35], [0.0, -2.08, 8.09], [-1.8, -3.11, 9.5], [-0.0, -2.08, 10.25], [-1.8, -1.04, 10.98], [0.0, -2.07, 12.45], [-1.8, -1.04, 13.18], [-1.8, -3.11, 13.91], [-1.8, -1.04, 15.38], [-1.8, -3.11, 16.11], [0.0, -2.07, 16.85], [-1.8, -3.11, 18.31], [0.0, -2.07, 19.05], [-1.8, -1.04, 19.78], [0.07, -1.96, 21.26], [-1.81, -1.03, 21.97], [-1.77, -3.13, 22.36], [-1.9, -1.21, 24.17], [-1.73, -3.05, 25.28], [-0.44, -1.35, 26.27], [0.0, -10.37, 6.56], [-3.59, -0.01, 7.35], [1.8, -11.41, 8.09], [-3.59, -0.0, 9.5], [1.79, -11.41, 10.25], [0.0, -10.37, 10.98], [1.8, -11.41, 12.45], [0.0, -10.37, 13.18], [0.0, -12.45, 13.91], [0.0, -10.37, 15.38], [0.0, -12.45, 16.11], [1.8, -11.41, 16.85], [0.0, -12.45, 18.31], [1.8, -11.41, 19.05], [0.0, -10.37, 19.78], [1.76, -11.46, 21.13], [-0.03, -10.34, 21.97], [0.04, -12.3, 22.83], [-0.27, -10.21, 24.41], [-0.01, -12.34, 24.86], [1.73, -11.42, 25.41], [-3.59, -10.37, 6.56], [-0.0, -0.01, 7.35], [-1.79, -11.41, 8.09], [-7.18, -0.0, 9.5], [-1.8, -11.41, 10.25], [-3.59, -10.37, 10.98], [-1.8, -11.41, 12.45], [-3.59, -10.37, 13.18], [-3.59, -12.45, 13.91], [-3.59, -10.37, 15.38], [-3.59, -12.45, 16.11], [-1.8, -11.41, 16.85], [-3.59, -12.45, 18.31], [-1.8, -11.41, 19.05], [-3.59, -10.37, 19.78], [-1.79, -11.52, 21.24], [-3.57, -10.36, 21.92], [3.48, -12.36, 22.75], [-3.36, -10.36, 24.32], [3.48, -12.39, 24.81], [-1.89, -11.78, 25.99], [-4.91, -6.47, 39.58], [-1.88, -6.21, 39.26], [-1.77, -3.9, 38.78], [-1.34, -8.9, 38.42], [0.2, -6.92, 38.53], [-5.36, -4.61, 38.3], [1.56, -8.88, 38.13], [-3.46, -7.64, 38.12], [-3.24, -5.16, 37.09], [-0.34, -4.99, 36.95], [-1.93, -8.8, 36.13], [0.25, -7.56, 35.94], [-5.4, -5.51, 35.85], [1.65, -9.49, 35.72], [-4.0, -7.47, 35.64], [-1.81, -6.25, 35.42], [-1.59, -3.82, 34.62], [-5.86, -3.61, 34.36], [-0.24, -7.41, 33.55], [-5.23, -6.19, 33.34], [-3.72, -4.12, 33.21], [-3.83, -8.15, 33.15], [-2.31, -6.07, 33.02], [-0.12, -4.86, 32.81], [-1.69, -8.62, 32.02], [1.27, -8.43, 31.78], [1.54, -6.01, 30.89], [-3.5, -4.77, 30.66], [-3.79, -8.94, 30.53], [-2.16, -6.76, 30.45], [-0.54, -4.68, 30.4], [-5.58, -3.46, 30.25], [0.02, -7.27, 29.47], [-4.2, -7.08, 28.96], [-4.02, -4.77, 28.12], [-1.9, -3.48, 28.19], [-2.01, -7.44, 27.83], [-0.46, -5.39, 27.82], [-0.92, -9.58, 28.12], [1.27, -8.44, 27.77], [-3.12, -0.25, 39.58], [3.5, -12.43, 39.26], [-3.57, -10.12, 38.78], [0.46, -2.68, 38.42], [-5.19, -0.7, 38.53], [0.03, -10.84, 38.3], [-3.82, -2.66, 38.13], [-1.67, -1.41, 38.12], [2.15, -11.38, 37.09], [-2.14, -11.21, 36.95], [-0.14, -2.58, 36.13], [-5.14, -1.34, 35.94], [-0.02, -11.73, 35.85], [-3.74, -3.27, 35.72], [-2.2, -1.24, 35.64], [-7.2, -0.03, 35.42], [-3.39, -10.04, 34.62], [-0.47, -9.83, 34.36], [-5.63, -1.19, 33.55], [0.16, -12.41, 33.34], [1.67, -10.34, 33.21], [-2.03, -1.93, 33.15], [3.08, -12.29, 33.02], [-1.91, -11.08, 32.81], [0.11, -2.42, 32.02], [-4.17, -2.2, 31.74], [-0.3, -12.27, 30.86], [1.89, -11.01, 30.69], [-1.99, -2.72, 30.64], [-0.29, -0.5, 30.49], [-2.38, -10.92, 30.45], [-0.2, -9.72, 30.36], [-5.44, -0.97, 29.1], [-2.42, -0.85, 29.07], [1.23, -10.98, 28.21], [-3.83, -9.79, 28.13], [-0.38, -1.57, 27.92], [-2.16, -11.49, 27.66], [1.04, -3.52, 27.94], [-3.94, -2.21, 27.67]], "largest_force_eV_per_A": 0.076}, "run_times": ["structure search with the learned potential PET-MAD and D3 (248 atoms): 722 s on 16 vCPUs (Intel Xeon).", "r²SCAN+rVV10 potentials and edges of a bulk crystal in our DFT code (3 atoms): 3 s on 16 vCPUs (AMD EPYC).", "HSE06 band edges of a bulk crystal in our DFT code (3 atoms): 7 s on 16 vCPUs (Intel Xeon).", "r²SCAN+rVV10 relaxation of a slab in our DFT code, 7 runs (80 to 248 atoms): 81 to 2,142 s each on 16 vCPUs (AMD EPYC, Intel Xeon).", "r²SCAN+rVV10 single point of a slab in our DFT code, 4 runs (168 to 248 atoms): 184 to 871 s each on 60 vCPUs (AMD EPYC, Intel Xeon).", "r²SCAN+rVV10 single point of a slab in our DFT code, 3 runs (80 atoms): 135 to 146 s each on 16 vCPUs (Intel Xeon)."]}